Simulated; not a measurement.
{"series": "Adsorption of compounds of Mo on Mo(110), with half a layer of O in threefold hollows (2×1), beyond DFT", "what_changes": "the ligands", "about": "These values are gathered from the members' own records, and the series may have further members that aren't given here. A pair of members is compared in the methods that have both. The methods disagree on it if two put it in opposite orders, each by more than any stated margin, and it's otherwise too close to tell if one is within that margin. Signs are counted likewise. A percentage is null where the mean size is within the margin. Agreement between methods doesn't show that they're right.", "quantities": [{"quantity": "adsorption energy, in eV", "methods_and_checks": ["Plane-wave PAW DFT, with one adsorbate in a periodic slab's cell. A learned potential proposed the poses, r²SCAN+rVV10 relaxed the best, and the other functionals took its lowest structure, which they relaxed again on metals and left as it was elsewhere, so another form may be lower in them. Each value is for the lowest structure found in which the adsorbate stays whole, counted from the clean slab and the free adsorbate, and is negative for binding. A member that reacted in every start, or in effect in its lowest structure, is missing. Reactions weren't searched for and no barrier was calculated, so a member with no remark on a lower product may be only metastable too. Members can also differ in their cell, as each one's coverage shows, and unlike surfaces in their slab's thickness and in how fully they're ended. The methods beyond DFT are single points on r²SCAN+rVV10's structures. The RPA takes the whole slab and PBEsol's orbitals, and rSE adds renormalised single excitations. A CCSD(T)-corrected value is RPA+rSE's on the slab, or failing that r²SCAN+rVV10's, plus CCSD(T)'s difference from it on a capped cluster."], "members": [{"member": "MoO2Cl2", "note": "0.9 per nm²; Mo bonded to the surface's Mo at 2.63 Å, with 1 Mo–O bond much stretched; in r²SCAN+rVV10 its class is unchecked against measurements; its own record has a doubt; in RPA its class is unchecked against measurements", "RPA": -2.16, "r²SCAN+rVV10": -2.54, "rev-vdW-DF2": -2.13, "vdW-DF2": -1.59}, {"member": "Mo(CO)6", "note": "0.9 per nm²; C bonded to the surface's Mo at 2.02 Å; the search also met a lower product of a reaction, at -1.96 eV in r²SCAN+rVV10; in r²SCAN+rVV10 its class is unchecked against measurements; in RPA its class is unchecked against measurements", "RPA": -0.32, "r²SCAN+rVV10": -0.94, "rev-vdW-DF2": -0.55, "vdW-DF2": 0.26}], "agreement": {"margin": 0.05, "all methods": {"on_each_member's_sign": {"agree": 1, "disagree": 1}, "on_each_pair's_order": {"agree": 1, "disagree": 0}}, "r²SCAN+rVV10 against RPA": {"on_each_member's_sign": {"agree": 2, "disagree": 0}, "on_each_pair's_order": {"agree": 1, "disagree": 0}, "mean_difference": -0.5, "mean_absolute_difference_as_percent_of_the_mean_size": 40.3, "mean_absolute_difference_in_changes_between_members_as_percent_of_their_mean_size": 13.0}, "rev-vdW-DF2 against RPA": {"on_each_member's_sign": {"agree": 2, "disagree": 0}, "on_each_pair's_order": {"agree": 1, "disagree": 0}, "mean_difference": -0.1, "mean_absolute_difference_as_percent_of_the_mean_size": 10.5, "mean_absolute_difference_in_changes_between_members_as_percent_of_their_mean_size": 14.1}, "vdW-DF2 against RPA": {"on_each_member's_sign": {"agree": 1, "disagree": 1}, "on_each_pair's_order": {"agree": 1, "disagree": 0}, "mean_difference": 0.575, "mean_absolute_difference_as_percent_of_the_mean_size": 46.4, "mean_absolute_difference_in_changes_between_members_as_percent_of_their_mean_size": 0.5}}}]}